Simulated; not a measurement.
{"subject": "Segregation of Bi to the Σ5 (210)[001] symmetric tilt boundary of Cu (fcc)", "series": ["Guests at the Σ5 (210)[001] symmetric tilt boundary of Cu (fcc), in which the guest changes", "Bi at the grain boundaries of Cu (fcc), in which the boundary changes", "Bi at the Σ5 (210)[001] symmetric tilt boundary of fcc metals, in which the host changes"], "method": "Plane-wave PAW r²SCAN, at a cutoff of 450 eV, with no spin–orbit coupling, zero-point energy or entropy. The periodic cell has 180 sites and one guest for every 0.86 nm² of the boundary, 8.8 Å from its images. Its size is fixed, and its second boundary, whose atoms are held, is 12.3 Å away. The learned potential PET-MAD proposed forms at the boundary from 20 starts. r²SCAN relaxed 6 of those forms, mostly the likeliest to be lowest. The perfect crystal, in a cell of 108 sites, was searched likewise. The starts had the guest both on sites and in holes, and an atom that it replaces goes to the perfect crystal. A guest beside a vacancy wasn't tried, and a large one may lie lower there. Relaxations ran to 0.015 eV/Å, looser than the program's default, on 4 k-points with a Gaussian smearing of 0.25 eV. Each energy is a single point on 27 k-points, at a smearing of 0.15 eV, with a search for lower electronic states, extrapolated to no smearing. In those the program solves a few k-points and interpolates to the rest, which isn't its default, and the search's trials take a coarser mesh. The other cells' meshes are about as dense. The other methods are such single points on r²SCAN's lowest structures, scaled to their own volume of Cu: PBEsol (360 eV, lengths × 0.9964) and RPBE (360 eV, lengths × 1.0269). Neighbours are an element's atoms up to 1.25 times as far as its nearest. A segregation energy is a form's energy less that of the guest's lowest form in the perfect crystal, so a negative one means that the boundary binds it. Whether the guest would dissolve or precipitate isn't tested.", "known_errors": "In our tests on 14 cases in metals, twice the area moved the lowest segregation energy by 0.04 eV on average (6% of the mean size, and at most 0.20 eV), and the change in the work of separation by 0.05 eV on average (5% of the mean size, and at most 0.39 eV). Harder searches on other potentials found a form over 0.05 eV lower, in the bulk or at the boundary, in none of 40 random cases, and on the faces in 1 of 40.", "lab_check": "This sort missed its lab check, of segregation energies in metals. Differences between guests' enthalpies in one metal were off by 0.43 eV, or 139% of their measured size. The median of three of our higher-energy boundaries stood for a polycrystal. Ours is the lowest site's energy at 0 K, while a measurement is made hot, and averages over many sites.", "clean_boundary": {"method": "r²SCAN", "crystal": "fcc", "sigma": 5, "disorientation_deg": 36.87, "energy_J_m2": 0.999, "excess_volume_A": 0.35, "work_of_separation_J_m2": 2.86, "roomiest_hole_radius_A": 2.02, "roomiest_hole_radius_in_the_bulk_A": 1.79, "repeat_in_coincidence_cells": 1, "found_by": "A search of 1,082 trials on interatomic potentials, ranked by the learned PET-MAD, varied the grains' slide, the boundary's number of atoms and its repeat, at the crystal's composition. r²SCAN relaxed the lowest candidates, and this is the lowest of those that ended soundly, or the simplest that ties with it."}, "in_the_perfect_crystal": [{"form": "in place of Cu", "r²SCAN": {"site_without_the_guest": {"neighbours": "12 Cu at a mean 2.53 Å", "Voronoi_volume_A3": 11.4}, "guest_to_neighbours_A": {"Cu": [2.67, 2.67, 2.67, 2.67, 2.67, 2.67, 2.67, 2.67, 2.67, 2.67, 2.67, 2.67]}, "guest_Voronoi_volume_A3": 13.4, "largest_move_of_the_host_A": 0.14, "guest_Bader_charge_e": 0.14}}], "at_the_boundary": [{"form": "in place of Cu, on the plane (the roomiest site)", "such_places_per_nm2": 7.0, "r²SCAN": {"site_without_the_guest": {"neighbours": "12 Cu at a mean 2.63 Å", "Voronoi_volume_A3": 13.3}, "guest_to_neighbours_A": {"Cu": [2.74, 2.74, 2.74, 2.74, 2.76, 2.77, 2.77, 2.77, 2.77, 2.77, 2.8, 2.8]}, "guest_Voronoi_volume_A3": 15.4, "largest_move_of_the_host_A": 0.21, "guest_Bader_charge_e": 0.17, "segregation_energy_eV": -1.33}}, {"form": "on a site of Cu, whose atom it has pushed into a hole, on the plane", "such_places_per_nm2": 7.0, "r²SCAN": {"site_without_the_guest": {"neighbours": "12 Cu at a mean 2.63 Å", "Voronoi_volume_A3": 13.3}, "guest_to_neighbours_A": {"Cu": [2.69, 2.69, 2.73, 2.73, 2.73, 2.8, 2.8, 2.81, 2.81, 2.85, 2.85, 2.93, 2.93]}, "guest_Voronoi_volume_A3": 15.5, "largest_move_of_the_host_but_for_the_pushed_atom_A": 0.37, "guest_Bader_charge_e": 0.24, "segregation_energy_eV": -0.98}}, {"form": "in place of Cu, 1.7 Å from the plane", "such_places_per_nm2": 13.99, "r²SCAN": {"site_without_the_guest": {"neighbours": "11 Cu at a mean 2.55 Å", "Voronoi_volume_A3": 12.5}, "guest_off_that_site_A": 0.46, "guest_to_neighbours_A": {"Cu": [2.6, 2.6, 2.67, 2.67, 2.68, 2.78, 2.82, 2.83, 2.95, 2.96, 3.01, 3.07]}, "guest_Voronoi_volume_A3": 15.3, "largest_move_of_the_host_A": 0.33, "guest_Bader_charge_e": 0.22, "segregation_energy_eV": -0.97}}, {"form": "in place of Cu, 1.1 Å from the plane", "such_places_per_nm2": 13.99, "r²SCAN": {"site_without_the_guest": {"neighbours": "10 Cu at a mean 2.49 Å", "Voronoi_volume_A3": 11.8}, "guest_to_neighbours_A": {"Cu": [2.43, 2.62, 2.62, 2.65, 2.69, 2.69, 2.71, 2.77, 2.84, 2.86]}, "guest_Voronoi_volume_A3": 15.1, "largest_move_of_the_host_A": 0.4, "guest_Bader_charge_e": 0.12, "segregation_energy_eV": -0.79}}, {"form": "in place of Cu, 2.6 Å from the plane", "such_places_per_nm2": 13.99, "r²SCAN": {"site_without_the_guest": {"neighbours": "12 Cu at a mean 2.53 Å", "Voronoi_volume_A3": 11.5}, "guest_to_neighbours_A": {"Cu": [2.65, 2.66, 2.67, 2.68, 2.68, 2.7, 2.71, 2.74, 2.74, 2.75, 2.75, 2.78, 3.3]}, "guest_Voronoi_volume_A3": 14.0, "largest_move_of_the_host_A": 0.35, "guest_Bader_charge_e": 0.14, "segregation_energy_eV": -0.29}}, {"form": "on a site of Cu, whose atom it has pushed into a hole, 1.7 Å from the plane", "such_places_per_nm2": 13.99, "r²SCAN": {"site_without_the_guest": {"neighbours": "11 Cu at a mean 2.55 Å", "Voronoi_volume_A3": 12.5}, "guest_to_neighbours_A": {"Cu": [2.47, 2.59, 2.6, 2.6, 2.67, 2.74, 2.75, 2.79, 2.81, 2.81, 2.82, 2.83]}, "guest_Voronoi_volume_A3": 13.9, "largest_move_of_the_host_but_for_the_pushed_atom_A": 0.51, "guest_Bader_charge_e": 0.16, "segregation_energy_eV": 0.33}}], "lowest_form": {"segregation_energy_eV": {"r²SCAN": -1.33, "PBEsol": -1.32, "RPBE": -1.12}, "agreement": "The methods agree on the sign. In r²SCAN, PBEsol and RPBE the boundary binds the guest. They span 0.21 eV, or 16% of the largest."}, "cohesion": {"method": "The cell is parted at the weakest cut that was found for the clean boundary (others may be as weak) by 13 Å of vacuum, with a dipole correction, and relaxed. The change in the work of separation is the guest's energy on the faces less that in its lowest form at the boundary (Rice and Wang's measure), so a positive one strengthens it and a negative one embrittles it. This is ideal brittle parting, with no plasticity, and it matters only as far as the guest gathers there. r²SCAN relaxed 3 of the potential's forms on the faces.", "lab_check": "This sort passed its lab check, of the sign of a guest's effect on cohesion in metals. Most of those measurements are loose, and the size of the change is unchecked.", "with_the_guest_in_its_lowest_form_on_or_just_under_either_face": {"form": "added, 1.3 Å beyond the outermost plane of a face", "r²SCAN": {"guest_to_neighbours_A": {"Cu": [2.71, 2.73, 2.73, 2.78, 2.78, 2.88]}, "largest_move_of_the_host_A": 0.07, "guest_Bader_charge_e": 0.02, "change_in_work_function_eV": 0.02, "segregation_energy_eV": -3.29}, "change_in_work_of_separation_eV_per_guest": {"r²SCAN": -1.96, "PBEsol": -1.77, "RPBE": -1.53}, "at_this_coverage": {"r²SCAN": {"J_m2": -0.37, "percent_of_the_clean_work": -12.8}}, "agreement": "The methods agree on the sign. In r²SCAN, PBEsol and RPBE it lowers the work of separation of the boundary. They span 0.43 eV, or 22% of the largest."}, "with_the_guest_left_where_that_cut_finds_it": {"form": "1.3 Å beyond the outermost plane of a face, with one Cu site left empty on the other face", "r²SCAN": {"site_without_the_guest": {"neighbours": "6 Cu at a mean 2.46 Å"}, "guest_to_neighbours_A": {"Cu": [2.72, 2.72, 2.72, 2.78, 2.78, 2.88]}, "largest_move_of_the_host_A": 0.08, "guest_Bader_charge_e": 0.02, "change_in_work_function_eV": -0.01, "segregation_energy_eV": -3.27}, "change_in_work_of_separation_eV_per_guest": {"r²SCAN": -1.93, "PBEsol": -1.74, "RPBE": -1.53}, "at_this_coverage": {"r²SCAN": {"J_m2": -0.36, "percent_of_the_clean_work": -12.6}}, "agreement": "The methods agree on the sign. In r²SCAN, PBEsol and RPBE it lowers the work of this parting, which isn't the easiest. They span 0.40 eV, or 21% of the largest."}}, "structure": {"about": "The lowest form at the boundary, relaxed in r²SCAN, in Å, from the guest outwards. The boundary is normal to z.", "cell": [[10.727, 0.0, 0.0], [3.576, 7.995, 0.0], [0.0, 0.0, 24.686]], "atoms": "Bi 0.00 0.00 0.00; Cu -1.89 1.60 -1.17; Cu -1.89 1.60 1.17; Cu 1.89 1.60 -1.17; Cu 1.89 1.60 1.17; Cu 1.87 -0.86 -1.85; Cu 1.87 -0.85 1.85; Cu 0.01 -2.51 1.17; Cu 0.01 -2.51 -1.17; Cu -1.87 -0.88 -1.85; Cu -1.87 -0.88 1.85; Cu 0.00 0.76 -2.70; Cu 0.00 0.76 2.70; Cu 0.00 3.13 -1.70; Cu 0.00 3.13 1.70; Cu -3.60 -0.04 0.00; Cu 3.62 -0.01 0.00; Cu 0.00 -1.65 -3.44; Cu 0.00 -1.65 3.44; Cu 1.81 3.98 0.00; Cu 1.80 -3.99 0.00; Cu -1.80 3.99 0.00; Cu 3.58 -2.43 1.14; Cu 3.58 -2.43 -1.14; Cu -3.58 -2.47 -1.14; Cu -3.58 -2.47 1.14; Cu -3.61 0.71 -2.63; Cu -3.61 0.71 2.63; Cu 3.63 0.72 -2.62; Cu 3.63 0.72 2.62; Cu -1.80 2.35 -3.45; Cu 1.81 2.34 -3.45; Cu -1.81 2.35 3.45; Cu 1.81 2.35 3.45; Cu 1.81 -3.28 -2.61; Cu 1.81 -3.28 2.61; Cu -1.79 -3.32 2.59; Cu -1.79 -3.32 -2.59; Cu -1.80 -0.06 -4.23; Cu 1.81 -0.06 -4.22; Cu -1.81 -0.06 4.23; Cu 1.81 -0.06 4.22; Cu -3.61 3.17 1.72; Cu 3.63 3.14 1.72; Cu -3.61 3.17 -1.72; Cu 3.63 3.14 -1.73; Cu -3.60 -1.68 -3.44; Cu -3.60 -1.67 3.44; Cu 3.61 -1.66 -3.44; Cu 3.62 -1.66 3.44; Cu 0.00 1.54 -5.03; Cu 0.00 1.54 5.03; Cu -5.35 -0.86 1.70; Cu -5.35 -0.86 -1.71; Cu 5.38 1.55 -1.14; Cu 5.39 1.55 1.14; Cu 0.00 3.91 4.18; Cu 0.00 3.91 -4.18; Cu -1.79 -2.47 -4.99; Cu -1.79 -2.47 4.99; Cu 1.80 -2.46 -5.00; Cu 1.80 -2.46 5.00; Cu 0.00 -0.86 -5.81; Cu 0.00 -0.86 5.81; Cu -3.58 1.54 -5.02; Cu -3.58 1.54 5.02; Cu 3.59 1.54 -5.01; Cu 3.59 1.54 5.01; Cu -3.57 3.93 -4.20; Cu -3.57 3.93 4.20; Cu 3.59 3.94 -4.19; Cu 3.59 3.94 4.19; Cu 5.37 2.35 -3.44; Cu 5.37 2.35 3.44; Cu -5.36 -3.31 -2.58; Cu -5.37 -3.31 2.58; Cu -5.35 -0.07 -4.21; Cu -5.36 -0.07 4.21; Cu -1.79 3.13 -5.82; Cu 1.80 3.14 -5.81; Cu 1.80 3.14 5.81; Cu -1.79 3.13 5.82; Cu -1.79 0.74 -6.60; Cu 1.80 0.74 6.60; Cu 1.80 0.74 -6.60; Cu -1.79 0.74 6.60; Cu -3.58 -0.87 -5.82; Cu -3.58 -0.87 5.82; Cu 3.59 -0.86 -5.82; Cu 3.59 -0.86 5.82; Cu 0.01 -3.25 6.58; Cu 0.00 -3.25 -6.58; Cu -5.36 -2.48 -5.00; Cu -5.36 -2.48 5.00; Cu 0.01 2.35 7.41; Cu 0.01 2.35 -7.41; Cu -1.78 -1.65 -7.39; Cu -1.78 -1.65 7.39; Cu 1.79 -1.65 -7.39; Cu 1.79 -1.65 7.39; Cu -3.57 -3.26 -6.58; Cu -3.57 -3.27 6.58; Cu 3.58 -3.26 -6.59; Cu 3.58 -3.26 6.59; Cu 0.01 -0.05 -8.20; Cu 0.01 -0.05 8.20; Cu 5.37 3.14 -5.81; Cu 5.37 3.15 5.81; Cu 5.37 0.74 -6.60; Cu 5.37 0.74 6.60; Cu -3.57 2.35 -7.40; Cu -3.57 2.35 7.41; Cu 3.58 2.35 -7.40; Cu 3.58 2.35 7.40; Cu -3.57 -0.05 -8.21; Cu -3.57 -0.05 8.21; Cu 3.58 -0.05 -8.21; Cu 3.58 -0.05 8.21; Cu -1.78 1.54 -8.95; Cu -1.78 1.54 8.96; Cu 1.80 1.54 -8.95; Cu 1.80 1.53 8.96; Cu -1.78 3.95 -8.21; Cu 1.79 3.95 8.20; Cu 1.79 3.95 -8.20; Cu -5.36 -1.65 -7.40; Cu 0.00 -2.46 -8.95; Cu 0.01 -2.46 8.95; Cu -1.78 3.95 8.21; Cu -5.36 -1.65 7.40; Cu -3.57 -2.46 -8.95; Cu -3.57 -2.47 8.95; Cu 3.58 -2.46 -8.95; Cu 3.58 -2.46 8.95; Cu -1.78 -0.82 -9.79; Cu -1.78 -0.82 9.79; Cu 1.79 -0.82 -9.79; Cu 1.79 -0.82 9.79; Cu 0.01 3.18 9.79; Cu 0.01 3.18 -9.79; Cu 5.37 1.54 -8.95; Cu 5.37 1.54 8.96; Cu 5.37 3.95 -8.20; Cu 5.37 3.95 8.20; Cu 0.01 0.75 -10.67; Cu 0.01 0.75 10.67; Cu -3.57 3.18 -9.79; Cu -3.57 3.18 9.79; Cu 3.58 3.18 -9.79; Cu 3.58 3.18 9.79; Cu -5.36 -0.82 -9.79; Cu -5.36 -0.82 9.79; Cu -3.57 0.75 -10.67; Cu -3.57 0.75 10.67; Cu 3.58 0.75 -10.67; Cu 3.58 0.75 10.67; Cu -1.78 -3.25 -10.67; Cu -1.78 -3.25 10.67; Cu 1.79 -3.25 -10.67; Cu 1.79 -3.25 10.67; Cu 0.01 -1.67 -11.21; Cu 0.01 -1.67 11.21; Cu -1.78 2.33 -11.21; Cu -1.78 2.33 11.21; Cu 1.79 2.33 -11.21; Cu 1.79 2.33 11.21; Cu -3.57 -1.67 -11.21; Cu -3.57 -1.67 11.21; Cu 3.58 -1.67 -11.21; Cu 3.58 -1.67 11.21; Cu -5.36 -3.25 -10.67; Cu -5.36 -3.25 10.67; Cu -1.78 -0.12 -12.34; Cu 1.79 -0.12 -12.34; Cu 5.37 2.33 -11.21; Cu 5.37 2.33 11.21; Cu 0.01 3.88 -12.34; Cu -3.57 3.88 -12.34; Cu 3.58 3.88 -12.34; Cu -5.36 -0.12 -12.34"}, "run_times": ["relaxations with the learned potential PET-MAD, which propose the guest's sites, 3 runs (108 to 180 atoms): 131 to 339 s each on 16 vCPUs (AMD EPYC, Intel Xeon).", "r²SCAN relaxation, 13 runs (108 to 181 atoms): 86 to 598 s each on 8 vCPUs (AMD EPYC).", "r²SCAN single point, with a search for lower electronic states, in the DFT code, 2 runs (108 atoms): 354 to 361 s each on 16 vCPUs (AMD EPYC).", "PBEsol stresses of the perfect crystal, for its lattice, in the DFT code (1 atoms): 4 s on 16 vCPUs (AMD EPYC).", "PBEsol single point, with a search for lower electronic states, in the DFT code, 2 runs (108 atoms): 314 to 319 s each on 8 vCPUs (AMD EPYC).", "RPBE stresses of the perfect crystal, for its lattice, in the DFT code (1 atoms): 5 s on 16 vCPUs (AMD EPYC).", "RPBE single point, with a search for lower electronic states, in the DFT code, 2 runs (108 atoms): 337 to 466 s each on 8 vCPUs (AMD EPYC).", "r²SCAN single point, with a search for lower electronic states, in the DFT code, 8 runs (180 to 181 atoms): 57 to 101 s each on one H200.", "r²SCAN single point, with a search for lower electronic states, in the DFT code, 2 runs (180 to 181 atoms): 71 to 94 s each on one H100.", "PBEsol single point, with a search for lower electronic states, in the DFT code, 4 runs (180 to 181 atoms): 28 to 36 s each on one H200.", "RPBE single point, with a search for lower electronic states, in the DFT code, 3 runs (180 to 181 atoms): 32 to 44 s each on one H200.", "RPBE single point, with a search for lower electronic states, in the DFT code (180 atoms): 31 s on one H100.", "r²SCAN relaxation (180 atoms): 21 s on one H200.", "r²SCAN relaxation, 4 runs (180 to 181 atoms): 182 to 227 s each on 16 vCPUs (AMD EPYC).", "PBEsol single point, with a search for lower electronic states, in the DFT code (180 atoms): 823 s on 16 vCPUs (AMD EPYC).", "RPBE single point, with a search for lower electronic states, in the DFT code (180 atoms): 585 s on 16 vCPUs (AMD EPYC)."]}